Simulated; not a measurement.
{"reaction": "Al(CH3)2Cl + CF3 → Al(CH2)(CH3)Cl + CHF3", "what": "Abstraction in the gas: CF3 takes H from C.", "about": "One reaction of two uncharged molecules in the gas. The first is a precursor for atomic layer or chemical vapour deposition, a fragment of one or the product of its earlier exchanges, and the other a co-reactant, etchant, by-product or radical that it may meet. Such reactions run where doses overlap, and are only analogues of those on a surface. The reaction was listed by rule, so the same pair may react faster in another way, and its molecules may never have been made. Each is taken as a monomer, though some, such as BH3 and many of Al's, dimerise. Formulas show which atoms are joined, and no multiple bonds.", "method": {"program": "PySCF 2.15.1, in Gaussian basis sets with density fitting. Elements beyond Kr have scalar-relativistic core potentials, and lighter ones no relativity.", "search": "The learned potential OrbMol-v2 searched each molecule's shapes, conformers and spins. It sought the path from random guesses with the bonds half made, and by drawing the free molecules together, and followed each saddle down on both sides. Isomers of one complex are taken to interconvert freely.", "structures": "The lowest few forms of each molecule and the lowest path's saddles were relaxed in ωB97X-D3(BJ), in def2-TZVP with def2-SVP on C and H. So were that path's intermediates, and the reactants' complex and the deepest one where the potential binds them by over 34 kJ/mol, in one whole spin. That functional also gave the harmonic vibrations (by finite differences), the dipoles, the Mayer bond orders and the Hirshfeld charges, whose free atoms are spherical, spin-restricted Hartree–Fock ones.", "energies": "Single points on those structures in def2-TZVPD, with no counterpoise correction. ωB97M-V is the main method, and each molecule has the spin that is lowest in it. Open shells are unrestricted, and so is a singlet saddle, pair's complex or molecule with a partly filled d shell, where ωB97X-D3(BJ) finds that lower. Those states were tested for stability only in that functional, from which the others start. The d⁰ molecules of Cr, Ru and Os were tested too, unless a doubt says otherwise, but are taken as open shells only where all four functionals prefer that by 8 kJ/mol or more, since exact exchange favours it. Other singlet molecules are restricted and untested. r²SCAN has no exact exchange, and usually puts barriers too low. Spin–orbit coupling is left out, but for the levels of free O, OH and halogen atoms, which are from separate first-order PBE0 runs in our DFT code.", "CCSD(T)": "On restricted Hartree–Fock orbitals with a frozen core, in def2-TZVPP, plus MP2's change on going to def2-QZVPP. It isn't extrapolated to a complete basis. Transition metals' outer s and p shells, and the d shells of Ga to Br and In to I, are correlated in these valence bases with no counterpoise correction, which overbinds their saddles and complexes (by up to 26 kJ/mol, or 39%, in a few tests in MP2).", "thermal_terms": "Ideal gases at 1 bar, of rigid rotors with unscaled harmonic vibrations, each in one conformer. The entropy of modes under about 100 cm⁻¹ is damped by Grimme's formula. All the methods share these terms.", "rates": "Transition-state theory from the free reactants over each saddle, with Eckart's tunnelling. That is in series with their meeting, as hard spheres 5 Å across, and with the products' parting, by detailed balance with such a meeting (or for a single product, with its falling apart at kT/h). They're forward rates, in the limit of high pressure, with any complex in a steady state. An error of 10 kJ/mol changes one eightfold at 300 °C. The shared entropies' error can be tenfold too, and isn't in the spread."}, "known_errors": ["Against measurements on small molecules, ωB97M-V missed three of our five marks. Its reaction enthalpies are off by 7 kJ/mol on average (8%) in 27 cases with no transition metal, which passed, and by 20 (24%) in 14 with one, which missed. Its 16 rates of abstraction are off threefold on average, which passed. Its 12 other rates are off twentyfold, and their changes between like cases by 106%, which missed. The worst are its only two of transition metals: Ti(NMe2)4 with NH3 is ten million times too slow, for no known reason, and Fe(CO)4 with H2, which changes spin, 20,000 times too fast. Its 20 activation energies are off by 7 kJ/mol (42%), which missed. In that order CCSD(T), which lacks that Ti case, is off by 6%, 16%, elevenfold, eightfold and 21%. Four more cases have no calculated rate. Nearly all the rates are of silanes and germanes, and none is of Mo, W, Ru, Rh or Ir, nor of an exchange between centres, a silylation, an addition to an oxo or a transfer of O.", "In 47 random cases with a rate, most of them small, a separate search from other random starts gave one over ten times higher in 1 (2%), by 300,000 times, and over ten times lower in 2.", "DFT refines only the potential's lowest saddle for a stage, unless that fails. "], "molecules": {"Al(CH3)2Cl": {"spin": "singlet", "reacting_bonds": ["C–H 1.10 Å, order 0.93"], "charges_e": ["Al +0.58", "C -0.31"], "dipole_D": 2.18, "symmetry_number": 2}, "CF3": {"spin": "doublet", "dipole_D": 0.29, "symmetry_number": 3}, "Al(CH2)(CH3)Cl": {"spin": "doublet", "charges_e": ["Al +0.55"], "dipole_D": 2.24, "symmetry_number": 1}, "CHF3": {"spin": "singlet", "reacting_bonds": ["C–H 1.10 Å, order 0.99"], "charges_e": ["C +0.21"], "dipole_D": 1.66, "symmetry_number": 3}}, "reaction_enthalpy_at_298_K_kJ_mol": {"ωB97M-V": -31.2, "PW6B95-D3(BJ)": -23.3, "PBE0-D3(BJ)": -22.8, "r²SCAN-D4": -23.6, "CCSD(T)": -35.9, "range": "13.1 kJ/mol, 48% of their mean size", "signs": "agree"}, "of_which_zero_point_kJ_mol": 2.1, "reaction_entropy_at_298_K_J_mol_K": -5.6, "ωB97M-V_reaction_free_energy_at_1_bar_kJ_mol": {"100 °C": -29.5, "200 °C": -29.5, "300 °C": -29.6, "400 °C": -29.7}, "paths": [{"whole_spin": "doublet", "tries": 312, "path": "The lowest found. A lower one may exist.", "stages": [{"saddle_between": "the reactants' complex and the products' complex, by descents in DFT", "imaginary_mode_cm-1": "1669i", "enthalpy_over_the_free_reactants_at_298_K_kJ_mol": {"ωB97M-V": 30.3, "PW6B95-D3(BJ)": 29.9, "PBE0-D3(BJ)": 26.2, "r²SCAN-D4": 18.0, "CCSD(T)": 34.5, "range": "16.5 kJ/mol, 59% of their mean size", "signs": "agree"}, "of_which_zero_point_kJ_mol": -9.1, "entropy_at_298_K_J_mol_K": -163.6, "parting": ["C–H 1.29 Å, order 0.58"], "forming": ["C–H 1.43 Å, order 0.42"], "charge_on_the_first_reactants_atoms_e": -0.05, "spin_on_them": 0.49, "structure_Å": "Al 0.00 0.00 0.00; C 1.88 0.30 0.41; H 2.21 0.33 1.46; H 2.46 1.02 -0.20; H 2.32 -0.84 0.00; C -0.89 0.55 -1.63; H -1.65 -0.18 -1.94; H -0.18 0.69 -2.46; H -1.41 1.51 -1.48; Cl -1.13 -0.83 1.57; F 2.53 -3.15 0.18; C 2.24 -2.12 -0.61; F 0.90 -2.14 -0.88; F 2.90 -2.22 -1.76"}], "lowest_complexes_found": [{"what": "the reactants' complex", "enthalpy_over_the_free_reactants_at_298_K_kJ_mol": {"ωB97M-V": -14.6, "PW6B95-D3(BJ)": -14.2, "PBE0-D3(BJ)": -14.3, "r²SCAN-D4": -19.9, "range": "5.7 kJ/mol, 36% of their mean size", "signs": "agree"}, "entropy_at_298_K_J_mol_K": -146.6, "parting": ["C–H 1.10 Å, order 0.93"], "forming": ["C–H 3.32 Å, order 0.00"], "other_bonds_between_the_two": ["Al–C 2.62 Å, order 0.18"], "charge_on_the_first_reactants_atoms_e": -0.15, "spin_on_them": 0.15}]}], "rates": {"°C": [100, 200, 300, 400], "log10_rate_constant_cm3_per_molecule_and_s": {"ωB97M-V": [-18.5, -17.8, -17.2, -16.8], "PW6B95-D3(BJ)": [-18.4, -17.7, -17.2, -16.8], "PBE0-D3(BJ)": [-17.9, -17.3, -16.9, -16.5], "r²SCAN-D4": [-16.9, -16.5, -16.1, -15.9], "CCSD(T)": [-19.0, -18.2, -17.6, -17.1], "range": [2.1, 1.7, 1.5, 1.2]}, "ωB97M-V_log10_chance_per_collision": [-9.0, -8.4, -7.9, -7.5], "ωB97M-V_limited_at_300_°C_by": "a saddle", "ωB97M-V_tunnelling_factor_at_the_highest_saddle": [6.6, 3.2, 2.2, 1.8]}, "run_times": ["search over shapes, conformers and spins, with the learned potential OrbMol-v2, 4 runs (4 to 10 atoms): 11 to 28 s each on 4 vCPUs (AMD EPYC, Intel Xeon).", "ωB97X-D3(BJ) relaxations and vibrations, and single points in four functionals, in PySCF, 4 runs (4 to 10 atoms): 54 to 287 s each on 4 vCPUs (AMD EPYC).", "search for a reaction's path, with the learned potential OrbMol-v2, 2 runs (14 atoms): 192 to 377 s each on 16 vCPUs (Intel Xeon).", "ωB97X-D3(BJ) saddle search and vibrations, and single points in four functionals, in PySCF (14 atoms): 2,973 s on 8 vCPUs (AMD EPYC).", "ωB97X-D3(BJ) relaxation of a complex, its vibrations, and single points in four functionals, in PySCF (14 atoms): 1,495 s on 8 vCPUs (AMD EPYC).", "CCSD(T) in a triple-zeta basis, and MP2 in that and a quadruple-zeta one, in PySCF (14 atoms): 9,560 s on 32 vCPUs (AMD EPYC).", "CCSD(T) in a triple-zeta basis, and MP2 in that and a quadruple-zeta one, in PySCF, 2 runs (9 to 10 atoms): 167 to 431 s each on 8 vCPUs (AMD EPYC).", "CCSD(T) in a triple-zeta basis, and MP2 in that and a quadruple-zeta one, in PySCF, 2 runs (4 to 5 atoms): 69 to 154 s each on 4 vCPUs (AMD EPYC)."]}